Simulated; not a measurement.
{"series": "The size of Hg on a site of Si in crystals with a gap, at the charge 0", "what_changes": "the host", "about": "These values are gathered from the members' own records, and the series may have further members that aren't given here. A pair of members is compared in the methods that have both. The methods disagree on it if two put it in opposite orders, each by more than any stated margin, and it's otherwise too close to tell if one is within that margin. Signs are counted likewise. A percentage is null where the mean size is within the margin. Agreement between methods doesn't show that they're right.", "quantities": [{"quantity": "the relaxation volume, in Å³", "methods_and_checks": ["Plane-wave PAW DFT, from supercells' stresses, with each method on its own lattice. Against measurements, and as a share of their mean size, HSE06 missed the volumes of 12 dopants in Si, Ge, GaAs and diamond by 20% on average, the pressure shifts of 16 levels in Si, Ge, GaAs and InP by 19%, and the traceless dipoles of 6 defects in Si and diamond by 26%, with every clear sign right. Most of those levels' shifts are largely the band's own. No other host was checked, and so no oxide or nitride."], "members": [{"member": "4H-SiC", "HSE06": 10.8, "DD-r²SCAN": 11.0, "r²SCAN": 11.0}, {"member": "SiGe ordered as zinc blende", "HSE06": 11.3, "DD-r²SCAN": 11.0, "r²SCAN": 11.0}, {"member": "α-quartz", "note": "The search had doubts of its own about this state, such as a rearranged host or a poor fit to a point charge. This volume probably depends on the supercell."}, {"member": "β-Si3N4", "HSE06": 15.9, "DD-r²SCAN": 16.0, "r²SCAN": 15.9}]}]}